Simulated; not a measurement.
{"title": "As (adatom) + Si (top layer) → As (top layer) + Si (adatom), on Si(001)-2×1, strained by +3.0% in its plane", "sort": "incorporation of an adatom", "process": "epitaxy on Si from the vapour, or its doping, pretreatment or contamination", "equation": "As (adatom) + Si (top layer) → As (top layer) + Si (adatom)", "surface": "Si(001)-2×1, strained by +3.0% in its plane: rows of dimers, eight to a cell. It is clean.", "series": [{"series": "incorporation of an adatom, as the strain changes (dopant: As; crystal: Si; face: (001)-2×1; cover: none)", "what_changes": "the strain", "here": "strained by +3.0% in its plane"}, {"series": "incorporation of an adatom, as the dopant changes (crystal: Si; face: (001)-2×1; cover: none; strain: strained by +3.0% in its plane)", "what_changes": "the dopant", "here": "As"}], "method": {"slab": "The slab has 7 atomic layers, and was built, before its strain, at the bulk's r²SCAN+rVV10 lattice constants. Its lowest two layers are held, as is the underside's ending of H. The top's reconstruction and cover were chosen, and weren't tested against others. For this record DFT relaxed all but the 64 held atoms of the slab's 145 (Si₁₁₂AsH₃₂), in a periodic cell of 15.84 by 15.84 Å at 90° (2.51 nm²) that is 22.5 Å high.", "dft": "Plane-wave PAW DFT in our DFT code, with a cutoff of 510 eV (around which the plane waves fade out), the single k-point (0.25, 0.25), Gaussian smearing of 0.02 eV and a dipole correction. Structures were converged on r²SCAN+rVV10's own forces, to 0.03 eV/Å unless a doubt says otherwise, by our optimiser, in which a learned potential only chooses the next point. Each energy is then a single point with a search for lower electronic states, magnetic ones included. The values in HSE06-D3(BJ), rev-vdW-DF2 and RPBE are such single points on r²SCAN+rVV10's structures, and not those methods' own minima or saddles. RPBE has no dispersion term, so can put a state that dispersion binds, as it does a large adsorbed molecule, far too high.", "search": "Where a state's sites or forms were searched, that was done with the potential PET-MAD (PET-MAD-S 1.6, learned from r²SCAN without spin), with D3(BJ) added. DFT relaxed the lowest few, and its lowest is given, passing over any that were seen to have split or swapped atoms. A lower form may exist.", "warnings": "The optimiser's points go through the program's interface for dynamics, which can warn of a trajectory's energy whenever the search jumps to an unrelated structure. A real change of electronic state at a given structure shows against its single point, and is then listed as a doubt."}, "known_errors": ["This sort of energy hasn't been checked against measurements.", "On our structures, mostly of non-metals, VASP's single points repeated 133 of r²SCAN+rVV10's barriers to 0.008 eV on average (1% of their mean size), and 159 reaction energies to 0.012 eV (1%). A finer k-mesh moved such values by under 0.01 eV on average (under 1%), and by 0.17 eV at most.", "Energies are electronic ones, extrapolated to no smearing, with no zero-point, thermal or entropy terms and no spin–orbit coupling. They hold for this slab and coverage, and the slab's size wasn't varied for this case."], "doubts": ["Some of these results are doubtful; see the notes after them."], "values": [{"quantity": "incorporation energy", "definition": "The change in energy as an adatom of As and one Si atom of the top layer swap roles, which is negative where that is favoured. Each adatom is in the lowest place that was found near the site, other than those in which it enters the lattice, which can be lower. No path between the two was calculated.", "eV": {"r²SCAN+rVV10": -0.33, "HSE06-D3(BJ)": -0.3, "rev-vdW-DF2": -0.26, "RPBE": -0.24}, "agreement": "The slab's 3 methods with dispersion agree on the sign, and span 0.07 eV, or 21% of r²SCAN+rVV10's value. RPBE, without dispersion, has the same sign as r²SCAN+rVV10."}], "notes": ["HSE06-D3(BJ)'s values are less sure, since the program warned of the state “As as an adatom” and the state “As in the top layer, and the Si atom that it displaced as an adatom nearby” (dispersion reference change)."], "states": {"about": "All of these are r²SCAN+rVV10's, unless a key names another method. An atom's number is its place in the cell, and a bonded neighbour is any atom within about 1.3 times the sum of the covalent radii, which at a saddle can be a mere contact. Bader's charges are left out where their basins were doubtful, and on a slab with covalent bonds between like atoms, where their signs can mislead. Löwdin's are on another scale, and are too positive by the electrons that their orbitals miss, as their mean shows. Atoms' moments are Hirshfeld's. A slab's gap and edges are those of the whole thin slab at its k-points, surface states and underside included, so they aren't the material's own. Those points omit Γ, so they can overstate even the slab's gap, and serve only to compare states. The dipole is the whole cell's, and is positive where its positive end is on top.", "each": [{"state": "As as an adatom", "formula": "Si₁₁₂AsH₃₂", "forms_relaxed_by_dft": 3, "bonded_neighbours_Å": {"As145": "Si27 2.39, Si15 2.41, Si11 2.41", "Si11": "Si12 2.37, Si23 2.45, Si27 2.50, As145 2.41"}, "loewdin_charges_e": {"As145": -0.04, "Si11": 0.2, "mean of all atoms": 0.04}, "moments_muB": {"cell": 1.0, "Si16": 0.52, "Si5": 0.43, "Si3": 0.4, "Si4": -0.37}, "gap_eV": {"r²SCAN+rVV10": 0.4, "HSE06-D3(BJ)": 0.65}, "band_edges_from_the_vacuum_eV": {"r²SCAN+rVV10": {"highest_filled": -5.05, "lowest_empty": -4.65}, "HSE06-D3(BJ)": {"highest_filled": -5.15, "lowest_empty": -4.5}}, "dipole_e_Å": -0.19, "positions_Å": "Si11 9.01 8.07 14.64; Si12 11.34 7.94 15.08; Si15 8.85 11.72 14.64; Si23 8.07 6.02 13.70; Si27 7.93 9.91 13.34; As145 7.78 9.84 15.72"}, {"state": "As in the top layer, and the Si atom that it displaced as an adatom nearby", "formula": "Si₁₁₂AsH₃₂", "forms_relaxed_by_dft": 8, "bonded_neighbours_Å": {"Si145": "Si12 2.36, Si8 2.38, Si24 2.41", "As11": "Si23 2.42, Si27 2.43, Si12 2.44"}, "loewdin_charges_e": {"Si145": -0.02, "As11": -0.11, "mean of all atoms": 0.04}, "moments_muB": {"cell": 1.0, "Si7": 0.55, "Si13": -0.43, "Si4": 0.41, "Si3": -0.38}, "gap_eV": {"r²SCAN+rVV10": 0.42, "HSE06-D3(BJ)": 0.65}, "band_edges_from_the_vacuum_eV": {"r²SCAN+rVV10": {"highest_filled": -5.05, "lowest_empty": -4.64}, "HSE06-D3(BJ)": {"highest_filled": -5.14, "lowest_empty": -4.49}}, "dipole_e_Å": -0.18, "positions_Å": "Si8 11.00 4.16 14.80; As11 8.49 7.89 14.98; Si12 10.91 7.71 14.79; Si23 8.01 6.00 13.54; Si24 11.83 5.93 13.37; Si27 8.05 9.84 13.59; Si145 12.19 5.98 15.75"}]}, "notes_on_the_results": {"doubts": ["In at least one state a bare dimer is flat, with opposed spins, where the clean face's are buckled. "]}, "run_times": ["relaxations with the learned potential PET-MAD and D3(BJ), 2 runs (145 atoms): 156 to 439 s each on 8 vCPUs (Intel Xeon).", "r²SCAN+rVV10 relaxation in our DFT code, with the learned potential PET-MAD choosing the steps, 11 runs (145 atoms): 575 to 2,616 s each on 16 vCPUs (AMD EPYC, Intel Xeon).", "r²SCAN+rVV10 single point in our DFT code, with a search for lower electronic states, 11 runs (145 atoms): 236 to 1,440 s each on 16 vCPUs (AMD EPYC, AMD EPYC 9755, Intel Xeon).", "rev-vdW-DF2 single point in our DFT code, with a search for lower electronic states, 2 runs (145 atoms): 523 to 1,093 s each on 16 vCPUs (AMD EPYC, Intel Xeon).", "RPBE single point in our DFT code, with a search for lower electronic states, 2 runs (145 atoms): 273 to 570 s each on 16 vCPUs (AMD EPYC, Intel Xeon).", "HSE06-D3(BJ) single point in our DFT code, with a search for lower electronic states, 2 runs (145 atoms): 641 to 1,799 s each on 16 vCPUs (AMD EPYC, Intel Xeon 6975P-C)."]}